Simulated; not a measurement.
{"material": "P4/nmm BaHI(001) on P4/nmm LaOF(001)", "family": "junctions of semiconductors and insulators", "design": {"substrate": "LaOF", "film": "BaHI", "fit": 1}, "method": "One abrupt interface between two stoichiometric slabs in vacuum, at 0 K, with the film strained to the substrate. Indices are on the axes of each space group's standard setting. Each crystal was relaxed beforehand in r²SCAN+rVV10 in VASP. The learned potential PET-MAD ranked its faces and endings, and with D3 chose the arrangement, and but for magnetic metals and some other magnets set the film's thinning and inner displacements and each slab's far face, which DFT holds as they are. r²SCAN+rVV10 in our DFT code (PAW, 480 eV, dipole correction) relaxed up to 6 Å on each side of the interface, and the same atoms of each slab alone, for up to three pairs of endings. The values are those of the pair with the highest work of separation less the cost of its two cuts, which is the potential's less what the bare slabs gain in DFT. Band edges are those of the unstrained bulk crystals in HSE06, plus any spin–orbit shift from r²SCAN in VASP, lined up by the atoms' potentials in each slab's middle, and followed to the interface along any field there.", "check_against_measurements": {"summary": "The valence offsets were compared with published measurements on 103 pairs, whatever face was measured, and the conduction offsets on 40, many of them derived from measured gaps. They were 0.91 and 0.93 eV off (root mean square). Half of the valence offsets were within 0.38 eV, but 19 missed by over 1 eV, and the worst by 3.9 eV. Sorted afterwards, those with a face that is said to be made neutral by a partly filled plane, or with a warning of a field, did no better than predicting no change, and those with a gap of over 6 eV were about 1.2 eV off. The work and the dipole are unchecked. About a fifth of the library was added after this comparison: most of its magnets, ordered alloys and semimetals, every crystal of over 24 atoms, and those with Pr, Nd or a noble gas.", "properties": {"valence offset": {"bar": "missed, with a mean error in a change of 0.92 eV, against a bar of 0.35 and 1.76 for predicting no change", "least_change_taken_as_resolved": "0.95 eV"}, "conduction offset": {"bar": "missed, with a mean error in a change of 0.70 eV, against a bar of 0.35 and 1.42 for predicting no change", "least_change_taken_as_resolved": "0.95 eV"}}}, "warnings": ["Nothing tests how far the two crystals would react in time, or whether this interface could be grown. Other faces, endings or oxygen contents can give very different values."], "caution": "Some of these results are doubtful; see the notes after them.", "substrate": {"formula": "LaOF", "space_group": "P4/nmm", "lattice_lengths_A": [4.059, 4.059, 5.797], "face": "(001)", "cells_in_the_ending": 1, "outer_planes_before_relaxing": "F, La at 1.6 Å, O₂ at 2.9 Å (the cut goes through a plane of F₂, and leaves it partly filled, with F)", "on_the_relaxed_bare_face": "each element's outermost atom lies at a depth of 0.0 Å for F, 1.3 Å for La and 2.5 Å for O", "hse06_gap_eV": 6.39, "r2scan_rvv10_gap_without_spin_orbit_coupling_eV": 5.02, "spin_orbit_coupling_included": true, "bare_ionisation_energy_eV": 7.66, "bare_electron_affinity_eV": 1.26}, "film": {"formula": "BaHI", "space_group": "P4/nmm", "lattice_lengths_A": [4.715, 4.715, 7.7], "face": "(001)", "cells_in_the_ending": 1, "outer_planes_before_relaxing": "I, Ba at 1.3 Å, H₂ at 2.6 Å", "on_the_relaxed_bare_face": "each element's outermost atom lies at a depth of 0.0 Å for I, 1.5 Å for Ba and 2.9 Å for H", "note": "The lattice lengths are the unstrained crystal's, and the bare levels the strained film's.", "hse06_gap_eV": 3.49, "r2scan_rvv10_gap_without_spin_orbit_coupling_eV": 3.06, "spin_orbit_coupling_included": true, "bare_ionisation_energy_eV": 6.2, "bare_electron_affinity_eV": 2.71}, "fit": "4 cells of BaHI(001) on 5 of LaOF(001), with [010] along [120], in 82.4 Å² and 192 atoms; the film is strained by −3.8% and −3.8% in the plane and +6.1% along its normal", "values": {"valence_offset_eV": 1.57, "conduction_offset_eV": -1.33, "work_of_separation_J_per_m2": 0.57, "shortest_distance_across_A": 2.67, "interface_dipole_eV": 0.11, "alignment": "straddling (type I), with the lower conduction edge in BaHI and the higher valence edge in BaHI"}, "standard_errors": {}, "definitions": {"valence_offset_eV": "The film's valence edge less the substrate's.", "conduction_offset_eV": "The film's conduction edge less the substrate's.", "work_of_separation_J_per_m2": "The energy to part the interface into two relaxed slabs, with the film still strained.", "shortest_distance_across_A": "The shortest distance between an atom of the substrate and one of the film.", "interface_dipole_eV": "How far joining raises the film's levels against the substrate's, from where a common vacuum level puts them."}, "search": ["the learned potential PET-MAD, with D3's dispersion, relaxed 32 placings, and has a work of separation of 0.58 J/m² for this one", "LaOF ends, before relaxing and in one cell of its face, in F, La at 1.6 Å, O₂ at 2.9 Å (the cut goes through a plane of F₂, and leaves it partly filled, with F)", "BaHI ends, before relaxing and in one cell of its face, in I, Ba at 1.3 Å, H₂ at 2.6 Å"], "other_endings": [], "bonding": "shortest distance across 2.67 Å (Ba–F, the film's atom first); contacts within 1.17 times their covalent radii and 0.7 Å of both atoms' shortest: Ba–F 4.9 per nm² at 2.67–2.79 Å, I–La 4.9 per nm² at 3.30–3.65 Å", "structure": {"cell_A": [[4.059, 8.117, 0.0], [-8.117, 4.059, 0.0], [0.0, 0.0, 60.48]], "symbols": "F La O O La F F La O O La F F La O O La F F La O O La F F La O O La F F La O O La F F La O O La F F La O O La F F La O O La F F La O O La F F La O O La F F La O O La F F La O O La F F La O O La F F La O O La F F La O O La F F La O O La F F La O O La F F La O O La F F La O O La F I Ba H H Ba I I Ba H H Ba I I Ba H H Ba I I Ba H H Ba I I Ba H H Ba I I Ba H H Ba I I Ba H H Ba I I Ba H H Ba I I Ba H H Ba I I Ba H H Ba I I Ba H H Ba I I Ba H H Ba I", "substrate_atoms": 120, "positions_from_the_learned_potential_A": [[-4.03, 4.06, 7.14], [-4.06, 6.08, 8.5], [-4.06, 4.06, 9.9], [-2.03, 6.09, 9.66], [-2.03, 4.06, 11.04], [-4.06, 4.06, 12.7], [-2.03, 6.09, 12.7], [-4.06, 6.09, 14.34], [-4.06, 4.06, 15.59], [-2.03, 6.09, 15.59], [-2.03, 4.06, 16.85], [-4.06, 4.06, 18.49], [-2.03, 6.09, 18.49], [-4.06, 6.09, 20.14], [-4.06, 4.06, 21.39], [-2.03, 6.09, 21.39], [-2.03, 4.06, 22.65], [-4.06, 4.06, 24.29], [-2.03, 6.09, 24.29], [-4.12, 6.11, 25.98], [-4.04, 4.04, 27.18], [-2.11, 6.07, 27.12], [-1.96, 4.12, 28.45], [-0.0, 6.13, 28.77], [-4.03, 8.12, 7.14], [-4.06, 10.14, 8.5], [-4.06, 8.12, 9.9], [-2.03, 10.15, 9.66], [-2.03, 8.12, 11.04], [-4.06, 8.12, 12.7], [-2.03, 10.15, 12.7], [-4.06, 10.15, 14.34], [-4.06, 8.12, 15.59], [-2.03, 10.15, 15.59], [-2.03, 8.12, 16.85], [-4.06, 8.12, 18.49], [-2.03, 10.15, 18.49], [-4.06, 10.15, 20.14], [-4.06, 8.12, 21.39], [-2.03, 10.15, 21.39], [-2.03, 8.12, 22.65], [-4.06, 8.12, 24.29], [-2.03, 10.15, 24.29], [-4.02, 10.13, 25.94], [-4.07, 8.14, 27.33], [-1.99, 10.13, 27.18], [-1.97, 8.06, 28.38], [-1.94, 9.73, 30.08], [-8.09, 4.06, 7.14], [-0.0, 2.02, 8.5], [-0.0, 0.0, 9.9], [-6.09, 6.09, 9.66], [-6.09, 4.06, 11.04], [0.0, 0.0, 12.7], [-6.09, 6.09, 12.7], [-0.0, 2.03, 14.34], [0.0, 0.0, 15.59], [-6.09, 6.09, 15.59], [-6.09, 4.06, 16.85], [0.0, 0.0, 18.49], [-6.09, 6.09, 18.49], [-0.0, 2.03, 20.14], [0.0, 0.0, 21.39], [-6.09, 6.09, 21.39], [-6.09, 4.06, 22.65], [0.0, 0.0, 24.29], [-6.09, 6.09, 24.29], [0.01, 1.98, 26.0], [-4.04, 12.12, 27.31], [-6.1, 6.09, 27.35], [-5.96, 3.97, 28.46], [-4.0, 4.73, 29.95], [0.03, 4.06, 7.14], [-0.0, 6.08, 8.5], [-0.0, 4.06, 9.9], [2.03, 6.09, 9.66], [2.02, 4.06, 11.04], [-0.0, 4.06, 12.7], [2.03, 6.09, 12.7], [-0.0, 6.09, 14.34], [-0.0, 4.06, 15.59], [2.03, 6.09, 15.59], [2.03, 4.06, 16.85], [-0.0, 4.06, 18.49], [2.03, 6.09, 18.49], [-0.0, 6.09, 20.14], [-0.0, 4.06, 21.39], [2.03, 6.09, 21.39], [2.03, 4.06, 22.65], [-0.0, 4.06, 24.29], [2.03, 6.09, 24.29], [-0.04, 6.08, 25.89], [-0.02, 4.03, 27.07], [2.05, 6.09, 27.04], [1.85, 4.22, 28.45], [2.38, 6.46, 30.1], [0.03, 8.12, 7.14], [-0.0, 10.14, 8.5], [-0.0, 8.12, 9.9], [-2.03, 2.03, 9.66], [2.02, 8.12, 11.04], [-0.0, 8.12, 12.7], [-2.03, 2.03, 12.7], [0.0, 10.15, 14.34], [-0.0, 8.12, 15.59], [-2.03, 2.03, 15.59], [2.03, 8.12, 16.85], [-0.0, 8.12, 18.49], [-2.03, 2.03, 18.49], [0.0, 10.15, 20.14], [-0.0, 8.12, 21.39], [-2.03, 2.03, 21.39], [2.03, 8.12, 22.65], [-0.0, 8.12, 24.29], [-2.03, 2.03, 24.29], [-4.02, 2.06, 25.9], [-0.01, 8.17, 27.09], [-2.01, 2.05, 27.29], [1.95, 8.01, 28.36], [0.02, 3.32, 29.93], [0.04, 2.99, 53.34], [-0.97, 6.03, 51.8], [-1.99, 4.0, 50.41], [1.05, 5.02, 50.41], [0.04, 2.99, 48.99], [-0.97, 6.03, 47.61], [0.04, 2.98, 45.09], [-0.97, 6.03, 43.68], [-1.99, 4.0, 42.27], [1.05, 5.02, 42.26], [0.04, 2.98, 40.85], [-0.97, 6.03, 39.44], [0.04, 2.98, 36.92], [-0.99, 6.04, 35.46], [-2.0, 3.95, 34.09], [1.06, 5.0, 34.1], [0.02, 3.06, 32.63], [-1.08, 6.15, 31.51], [2.07, 7.05, 53.34], [-3.0, 1.97, 51.8], [0.04, 8.06, 50.41], [-0.98, 0.96, 50.41], [2.07, 7.05, 48.99], [-3.0, 1.97, 47.61], [2.07, 7.04, 45.09], [-3.0, 1.97, 43.68], [0.04, 8.06, 42.27], [-0.97, 0.96, 42.26], [2.07, 7.04, 40.85], [-3.0, 1.97, 39.44], [2.07, 7.04, 36.92], [-2.99, 1.96, 35.57], [0.06, 8.1, 34.1], [-1.0, 0.97, 34.08], [2.08, 6.97, 32.68], [-2.92, 1.82, 31.14], [-4.02, 5.02, 53.34], [-5.03, 8.06, 51.8], [-6.05, 6.03, 50.41], [-3.01, 7.05, 50.41], [-4.02, 5.02, 48.99], [-5.03, 8.06, 47.61], [-4.02, 5.01, 45.09], [-5.03, 8.06, 43.68], [-6.05, 6.03, 42.27], [-3.0, 7.05, 42.26], [-4.02, 5.01, 40.85], [-5.03, 8.06, 39.44], [-4.02, 5.01, 36.92], [-5.03, 8.05, 35.51], [-6.05, 6.04, 34.1], [-3.03, 7.05, 34.12], [-4.02, 4.92, 32.67], [-4.86, 7.9, 31.43], [-1.99, 9.08, 53.34], [-7.06, 4.0, 51.8], [-4.02, 10.09, 50.41], [-5.04, 2.99, 50.41], [-1.99, 9.07, 48.99], [-7.06, 4.0, 47.61], [-1.99, 9.07, 45.09], [-7.06, 4.0, 43.68], [-4.02, 10.09, 42.27], [-5.03, 2.99, 42.26], [-1.99, 9.07, 40.85], [-7.06, 4.0, 39.44], [-1.99, 9.07, 36.92], [-7.07, 4.02, 35.51], [-4.02, 10.09, 34.13], [-5.0, 2.98, 34.14], [-1.97, 9.17, 32.72], [-7.17, 4.13, 31.51]], "relaxed_positions_A": [[-4.03, 4.06, 7.14], [-4.06, 6.08, 8.5], [-4.06, 4.06, 9.9], [-2.03, 6.09, 9.66], [-2.03, 4.06, 11.04], [-4.06, 4.06, 12.7], [-2.03, 6.09, 12.7], [-4.06, 6.09, 14.34], [-4.06, 4.06, 15.59], [-2.03, 6.09, 15.59], [-2.03, 4.06, 16.85], [-4.06, 4.06, 18.49], [-2.03, 6.09, 18.49], [-4.06, 6.09, 20.14], [-4.06, 4.06, 21.39], [-2.03, 6.09, 21.39], [-2.03, 4.06, 22.65], [-4.06, 4.06, 24.29], [-2.03, 6.09, 24.29], [-4.12, 6.11, 25.99], [-4.04, 4.04, 27.16], [-2.12, 6.07, 27.12], [-1.95, 4.12, 28.46], [-0.01, 6.11, 28.75], [-4.03, 8.12, 7.14], [-4.06, 10.14, 8.5], [-4.06, 8.12, 9.9], [-2.03, 10.15, 9.66], [-2.03, 8.12, 11.04], [-4.06, 8.12, 12.7], [-2.03, 10.15, 12.7], [-4.06, 10.15, 14.34], [-4.06, 8.12, 15.59], [-2.03, 10.15, 15.59], [-2.03, 8.12, 16.85], [-4.06, 8.12, 18.49], [-2.03, 10.15, 18.49], [-4.06, 10.15, 20.14], [-4.06, 8.12, 21.39], [-2.03, 10.15, 21.39], [-2.03, 8.12, 22.65], [-4.06, 8.12, 24.29], [-2.03, 10.15, 24.29], [-4.02, 10.13, 25.94], [-4.07, 8.15, 27.33], [-1.98, 10.13, 27.18], [-1.97, 8.08, 28.38], [-1.97, 9.71, 30.09], [-8.09, 4.06, 7.14], [-0.0, 2.02, 8.5], [-0.0, 0.0, 9.9], [-6.09, 6.09, 9.66], [-6.09, 4.06, 11.04], [0.0, 0.0, 12.7], [-6.09, 6.09, 12.7], [0.0, 2.03, 14.34], [0.0, 0.0, 15.59], [-6.09, 6.09, 15.59], [-6.09, 4.06, 16.85], [0.0, 0.0, 18.49], [-6.09, 6.09, 18.49], [0.0, 2.03, 20.14], [0.0, 0.0, 21.39], [-6.09, 6.09, 21.39], [-6.09, 4.06, 22.65], [0.0, 0.0, 24.29], [-6.09, 6.09, 24.29], [0.01, 1.98, 26.0], [-4.03, 12.12, 27.31], [-6.1, 6.09, 27.35], [-5.95, 3.97, 28.46], [-4.0, 4.72, 29.92], [0.03, 4.06, 7.14], [-0.0, 6.08, 8.5], [-0.0, 4.06, 9.9], [2.03, 6.09, 9.66], [2.02, 4.06, 11.04], [0.0, 4.06, 12.7], [2.03, 6.09, 12.7], [0.0, 6.09, 14.34], [0.0, 4.06, 15.59], [2.03, 6.09, 15.59], [2.03, 4.06, 16.85], [0.0, 4.06, 18.49], [2.03, 6.09, 18.49], [0.0, 6.09, 20.14], [0.0, 4.06, 21.39], [2.03, 6.09, 21.39], [2.03, 4.06, 22.65], [0.0, 4.06, 24.29], [2.03, 6.09, 24.29], [-0.04, 6.08, 25.9], [-0.02, 4.03, 27.05], [2.06, 6.09, 27.04], [1.84, 4.23, 28.45], [2.35, 6.47, 30.1], [0.03, 8.12, 7.14], [-0.0, 10.14, 8.5], [-0.0, 8.12, 9.9], [-2.03, 2.03, 9.66], [2.02, 8.12, 11.04], [0.0, 8.12, 12.7], [-2.03, 2.03, 12.7], [0.0, 10.15, 14.34], [0.0, 8.12, 15.59], [-2.03, 2.03, 15.59], [2.03, 8.12, 16.85], [0.0, 8.12, 18.49], [-2.03, 2.03, 18.49], [0.0, 10.15, 20.14], [0.0, 8.12, 21.39], [-2.03, 2.03, 21.39], [2.03, 8.12, 22.65], [0.0, 8.12, 24.29], [-2.03, 2.03, 24.29], [-4.01, 2.06, 25.9], [-0.0, 8.18, 27.1], [-2.0, 2.05, 27.29], [1.97, 8.0, 28.36], [0.01, 3.33, 29.9], [0.02, 2.99, 53.36], [-0.99, 6.03, 51.83], [-2.01, 4.0, 50.43], [1.03, 5.02, 50.43], [0.02, 2.99, 49.02], [-0.99, 6.03, 47.63], [0.02, 2.99, 45.12], [-0.99, 6.03, 43.7], [-2.01, 4.0, 42.29], [1.04, 5.02, 42.29], [0.02, 2.99, 40.88], [-0.99, 6.03, 39.47], [0.02, 2.99, 36.95], [-1.0, 6.04, 35.51], [-2.02, 3.95, 34.11], [1.04, 5.0, 34.13], [0.01, 3.06, 32.66], [-1.11, 6.14, 31.51], [2.05, 7.05, 53.36], [-3.02, 1.97, 51.83], [0.02, 8.06, 50.43], [-1.0, 0.96, 50.43], [2.05, 7.05, 49.02], [-3.02, 1.97, 47.63], [2.05, 7.05, 45.12], [-3.02, 1.97, 43.7], [0.02, 8.06, 42.29], [-0.99, 0.96, 42.29], [2.05, 7.05, 40.88], [-3.02, 1.97, 39.47], [2.05, 7.05, 36.95], [-3.01, 1.96, 35.61], [0.05, 8.1, 34.11], [-1.03, 0.98, 34.11], [2.06, 6.97, 32.71], [-2.93, 1.83, 31.12], [-4.03, 5.02, 53.36], [-5.05, 8.06, 51.83], [-6.06, 6.03, 50.43], [-3.03, 7.05, 50.43], [-4.04, 5.02, 49.02], [-5.05, 8.06, 47.63], [-4.04, 5.02, 45.12], [-5.05, 8.06, 43.7], [-6.06, 6.03, 42.29], [-3.02, 7.05, 42.29], [-4.04, 5.02, 40.88], [-5.05, 8.06, 39.47], [-4.04, 5.02, 36.95], [-5.04, 8.04, 35.55], [-6.07, 6.04, 34.12], [-3.04, 7.05, 34.15], [-4.03, 4.92, 32.7], [-4.88, 7.88, 31.43], [-2.0, 9.08, 53.36], [-7.08, 4.0, 51.83], [-4.04, 10.09, 50.43], [-5.06, 2.99, 50.43], [-2.01, 9.08, 49.02], [-7.08, 4.0, 47.63], [-2.01, 9.07, 45.12], [-7.08, 4.0, 43.7], [-4.04, 10.09, 42.29], [-5.05, 2.99, 42.29], [-2.01, 9.07, 40.88], [-7.08, 4.0, 39.47], [-2.01, 9.07, 36.95], [-7.09, 4.02, 35.54], [-4.04, 10.09, 34.14], [-5.02, 2.98, 34.15], [-1.99, 9.17, 32.74], [-7.19, 4.14, 31.51]], "largest_force_eV_per_A": 0.014}, "notes_on_the_results": {"warnings": ["LaOF's bare levels, and so the dipole, are those of its partly filled plane, and may be far from a real surface's. So may the line-up, where the crystals hardly bond.", "The joined cell has rearranged, moving an atom of F in LaOF by 2.5 Å, and another search could end elsewhere."]}, "run_times": ["structure search with the learned potential PET-MAD and D3 (192 atoms): 448 s on 16 vCPUs (AMD EPYC).", "r²SCAN+rVV10 potentials and edges of a bulk crystal in our DFT code, 2 runs (6 atoms): 4 to 5 s each on 16 vCPUs (AMD EPYC, Intel Xeon).", "HSE06 band edges of a bulk crystal in our DFT code, 2 runs (6 atoms): 8 s each on 16 vCPUs (AMD EPYC).", "r²SCAN+rVV10 relaxation of a slab in our DFT code, 3 runs (72 to 192 atoms): 34 to 478 s each on 16 vCPUs (AMD EPYC).", "r²SCAN+rVV10 single point of a slab in our DFT code (192 atoms): 316 s on 60 vCPUs (Intel Xeon).", "r²SCAN+rVV10 single point of a slab in our DFT code, 2 runs (72 to 120 atoms): 49 to 183 s each on 16 vCPUs (AMD EPYC, Intel Xeon)."]}